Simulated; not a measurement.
{"series": "Thermal ALD on NiAl(110) with Al(CH3)3", "what_changes": "the metal's precursor", "about": "These values are gathered from the members' own records, and the series may have further members that aren't given here. A pair of members is compared in the methods that have both. The methods disagree on it if two put it in opposite orders, each by more than any stated margin, and it's otherwise too close to tell if one is within that margin. Signs are counted likewise. A percentage is null where the mean size is within the margin. Agreement between methods doesn't show that they're right.", "quantities": [{"quantity": "the lowest temperature at which the precursor by itself goes on depositing its metal, or a carbide, nitride, oxide or phosphide of it, in K", "methods_and_checks": ["Our own mean-field simulations of thermal ALD on one face of the film, every 25 °C from 50 to 650 °C, with rate constants from plane-wave DFT: rev-vdW-DF2's structures and vibrations, and each functional's single points. Doses are 10 Pa of the precursor for 2 s and 100 Pa of each co-reactant for 10 s. optB88-vdW is close kin to rev-vdW-DF2, and RPBE has no dispersion, which can give a molecule a false barrier to landing. The model has only the film's own surface and buries free carbon only where a quantity says so, so it can miss the decomposition that ends a real window. It assumes that by-products never return, so that an uphill cycle can run, that a dose of Si or B limits itself, and that just one layer of a compound film can react in a cycle, and mixes freely. It also assumes that H and a co-reactant's own species don't crowd the precursor's, though in DFT's layers they do. Many windows rest on that, so a note gives rev-vdW-DF2's value with shared crowding where it differs. Each cycle has its own list of steps, whose choice can change a carbon-bearing precursor's growth hundreds of times, and decide whether there is any. A full layer can jam, since a step's products need their whole size in it, which can give a false lack of growth. Growth can be very sensitive to those sizes: making one residue 7% smaller cut one cycle's a hundredfold, and giving fragments that differ only in H their own sizes, in place of one, moved some onsets by over 200 K, in several functionals alike. Growth counts as the film's where it's near its composition, the precursor doesn't go on depositing with its residues, and no one foreign solid stays favoured, with over one atom a nm² of its foreign elements on the face, through all the doses (in unlimited growth, the precursor's) of the last cycle, or of most of the last ones where they swing. One usually is after some dose, so a real film may be impure. Growth doesn't count as self-limited where a longer dose of the precursor, or of a co-reactant with Al or Zn, was found to raise the deposit steeply, to several layers. All four functionals put every checked deposition from a halide, a carbonyl or RuO4 too far uphill, by about half of its enthalpy's mean size, so a lack of growth, or etching, may be false even where they agree. This model missed our pass mark against published processes (70% of each outcome right, and temperatures within 50 K, better than guessing their median and 75% in order). So did an earlier version, whose cases guided its changes. It ran at its own doses, on flat faces, and is fitted to no case, but wasn't built blind to any. Growth counted, self-limited or not, at any temperature that the paper tried, unless one foreign solid stayed favoured. The figures are rev-vdW-DF2's. Its new cases are too few for a pass. Of 6 processes that grew the metal, it grew it in 3, but all of those are just old cases with one more dose. In 6 that grew an oxide or a nitride, it grew no metal, but nothing else either. For 7 precursors, its temperatures of decomposition were a mean 219 K from the published ones (42% of the absolute temperature; +162 K with its sign), or 120 K (23%; +40 K) if their carbon can become graphite, against 85 K for guessing their median. Many of the published ones are only upper bounds, and one is disputed. On the old cases, which are no test of the changes, it grew the metal in 19 of the 24 that did (RPBE in 4, and rev-vdW-DF2 in 2 if every adsorbate crowds every other), and wrongly in 3 of the 11 that didn't. It was off by 78 K (16%; +58 K) in 18 lowest reported temperatures of growth, against 47 K for guessing, and by 267 K (50%; +255 K) in 8 of decomposition, or 126 K (24%; +37 K) with graphite, against 86 K. Temperatures outside 50 to 650 °C count as those ends, and without graphite 9 of the 15 precursors didn't decompose below 650 °C. Most of the processes that grew the metal burn the ligands of Ru, Rh or Ir, and none confirms the model's growth from a chloride, or of a silicide or an aluminide. The model also missed our pass mark on published processes for Co, Cu, Ni, Pt, W and four nitrides, with no silicide or aluminide among them. They were listed beforehand, but the model was then changed after runs on closely related cycles, and a few weren't calculated. In rev-vdW-DF2 it grew the metal in 13 of 15 that did (7 if every adsorbate crowds every other, and 4 in RPBE), though two of those were only a Cu precursor's own decomposition. The count stayed at 13 until more of nitrogen's steps were added, which made it 14, but that came after these results had been seen, so the gain is no test. It grew the metal in just 2 of 12 more that had been set aside as poorer tests. It grew a conducting nitride in 2 of 10 that did, and only from 450 °C. Of 28 that gave an oxide, another nitride or nothing, it wrongly grew the conductor in 11 (4 with that crowding), and nothing in 14. With O₂ or O₃ as the only co-reactant, all 12 processes of Co, Cu, Ni and W really gave oxides, but it gave the metal in 7. It was off by a mean 122 K (23% of the absolute temperature; +89 K with its sign) in 11 lowest reported temperatures of growth, most of all on the nitrides, against 79 K for guessing their median. In 11 temperatures of decomposition, many only bounds and none on Cu or Ni, it was off by 264 K (51%; +264 K), or 135 K (26%; +84 K) with graphite, against 66 K. Those figures count as 650 °C the 2 that didn't grow below that, and the 7 that didn't decompose (1 with graphite)."], "members": [{"member": "Ni(CH2CHCH2)2", "note": "No temperature can be given in r²SCAN+rVV10 and RPBE. With shared crowding, 498 K. Any metal from the precursor by itself grows at this compound face's rates, though it would soon cover the face, so such growth may be false. The precursor's carbon has no sink in the model's main runs, so any that stays shuts the face, and limits the growth by assumption. A lack of deposition by the precursor alone, or a window's upper end, is therefore no sign that it's stable. In the other limit, if its carbon can also become graphite with no barrier, which may be too easy, the precursor alone first goes on depositing at 150 °C in rev-vdW-DF2. Only bare C atoms and chains become graphite, so any other fragments can jam the face, and delay that by over 100 K.", "rev-vdW-DF2": 548.0}, {"member": "Ni(CH2CHCH2)Cp", "note": "No temperature can be given in rev-vdW-DF2, r²SCAN+rVV10, optB88-vdW and RPBE. The precursor's carbon has no sink in the model's main runs, so any that stays shuts the face, and limits the growth by assumption. A lack of deposition by the precursor alone, or a window's upper end, is therefore no sign that it's stable. In the other limit, if its carbon can also become graphite with no barrier, which may be too easy, the precursor alone first goes on depositing at 400 °C in rev-vdW-DF2. Only bare C atoms and chains become graphite, so any other fragments can jam the face, and delay that by over 100 K."}, {"member": "Ni(CO)4", "note": "Perhaps lower in rev-vdW-DF2, optB88-vdW and RPBE. With shared crowding, 348 K. Any metal from the precursor by itself grows at this compound face's rates, though it would soon cover the face, so such growth may be false. The precursor's carbon has no sink in the model's main runs, so any that stays shuts the face, and limits the growth by assumption. A lack of deposition by the precursor alone, or a window's upper end, is therefore no sign that it's stable. In the other limit, if its carbon can also become graphite with no barrier, which may be too easy, the precursor alone first goes on depositing at 50 °C in rev-vdW-DF2. Only bare C atoms and chains become graphite, so any other fragments can jam the face, and delay that by over 100 K.", "rev-vdW-DF2": 323.0, "r²SCAN+rVV10": 348.0, "RPBE": 323.0}, {"member": "Ni(EtCp)2", "note": "No temperature can be given in RPBE. Any metal from the precursor by itself grows at this compound face's rates, though it would soon cover the face, so such growth may be false. The precursor's carbon has no sink in the model's main runs, so any that stays shuts the face, and limits the growth by assumption. A lack of deposition by the precursor alone, or a window's upper end, is therefore no sign that it's stable. In the other limit, if its carbon can also become graphite with no barrier, which may be too easy, the precursor alone first goes on depositing at 225 °C in rev-vdW-DF2. Only bare C atoms and chains become graphite, so any other fragments can jam the face, and delay that by over 100 K.", "rev-vdW-DF2": 498.0, "r²SCAN+rVV10": 773.0}, {"member": "Ni(Me-amd)2", "note": "Any metal from the precursor by itself grows at this compound face's rates, though it would soon cover the face, so such growth may be false. As the precursor lands, a ligand already lets go of much of its hold on the metal, so its binding includes that, and its first barriers aren't those of the whole molecule. Whether a search finds such a form is partly chance, and can make similar precursors' binding differ by over 2 eV. The precursor's carbon has no sink in the model's main runs, so any that stays shuts the face, and limits the growth by assumption. A lack of deposition by the precursor alone, or a window's upper end, is therefore no sign that it's stable. In the other limit, if its carbon can also become graphite with no barrier, which may be too easy, the precursor alone first goes on depositing at 75 °C in rev-vdW-DF2. Only bare C atoms and chains become graphite, so any other fragments can jam the face, and delay that by over 100 K.", "rev-vdW-DF2": 348.0, "r²SCAN+rVV10": 598.0, "RPBE": 473.0}, {"member": "Ni(PF3)4", "note": "None up to 923 K in rev-vdW-DF2, r²SCAN+rVV10, optB88-vdW and RPBE."}, {"member": "Ni(acac)2", "note": "No temperature can be given in rev-vdW-DF2, r²SCAN+rVV10, optB88-vdW and RPBE. The precursor's carbon has no sink in the model's main runs, so any that stays shuts the face, and limits the growth by assumption. A lack of deposition by the precursor alone, or a window's upper end, is therefore no sign that it's stable. In the other limit, if its carbon can also become graphite with no barrier, which may be too easy, the precursor alone still stops up to 650 °C in rev-vdW-DF2. Other residues, or fragments that don't reach bare C, can still shut the face, so that is no sign of stability either."}, {"member": "Ni(dmap)2", "note": "No temperature can be given in RPBE. Any metal from the precursor by itself grows at this compound face's rates, though it would soon cover the face, so such growth may be false. The precursor's carbon has no sink in the model's main runs, so any that stays shuts the face, and limits the growth by assumption. A lack of deposition by the precursor alone, or a window's upper end, is therefore no sign that it's stable. In the other limit, if its carbon can also become graphite with no barrier, which may be too easy, the precursor alone first goes on depositing at 75 °C in rev-vdW-DF2. Only bare C atoms and chains become graphite, so any other fragments can jam the face, and delay that by over 100 K.", "rev-vdW-DF2": 348.0}, {"member": "Ni(iPr-amd)2", "note": "No temperature can be given in rev-vdW-DF2, r²SCAN+rVV10, optB88-vdW and RPBE. With shared crowding, 723 K. As the precursor lands, a ligand already lets go of much of its hold on the metal, so its binding includes that, and its first barriers aren't those of the whole molecule. Whether a search finds such a form is partly chance, and can make similar precursors' binding differ by over 2 eV. The precursor's carbon has no sink in the model's main runs, so any that stays shuts the face, and limits the growth by assumption. A lack of deposition by the precursor alone, or a window's upper end, is therefore no sign that it's stable. In the other limit, if its carbon can also become graphite with no barrier, which may be too easy, the precursor alone first goes on depositing at 450 °C in rev-vdW-DF2. Only bare C atoms and chains become graphite, so any other fragments can jam the face, and delay that by over 100 K."}, {"member": "Ni(iPr-dad)2", "note": "No temperature can be given in rev-vdW-DF2, r²SCAN+rVV10, optB88-vdW and RPBE. The precursor's carbon has no sink in the model's main runs, so any that stays shuts the face, and limits the growth by assumption. A lack of deposition by the precursor alone, or a window's upper end, is therefore no sign that it's stable. In the other limit, if its carbon can also become graphite with no barrier, which may be too easy, the precursor alone first goes on depositing at 500 °C in rev-vdW-DF2. Only bare C atoms and chains become graphite, so any other fragments can jam the face, and delay that by over 100 K."}, {"member": "Ni(tmeda)Cl2", "note": "No temperature can be given in rev-vdW-DF2, r²SCAN+rVV10, optB88-vdW and RPBE. With shared crowding, 798 K. The precursor's carbon has no sink in the model's main runs, so any that stays shuts the face, and limits the growth by assumption. A lack of deposition by the precursor alone, or a window's upper end, is therefore no sign that it's stable. In the other limit, if its carbon can also become graphite with no barrier, which may be too easy, the precursor alone first goes on depositing at 425 °C in rev-vdW-DF2. Only bare C atoms and chains become graphite, so any other fragments can jam the face, and delay that by over 100 K. Each functional takes free Ni(tmeda)Cl2 at its own lowest spin, with 0 unpaired electrons in rev-vdW-DF2, but 2 in r²SCAN+rVV10 and 2 in RPBE. On the face they all began from rev-vdW-DF2's spin, so one that favours another may bind it too weakly, by up to several tenths of an eV."}, {"member": "NiCl2", "note": "For this halide the functionals may err downhill. rev-vdW-DF2's enthalpy of NiCl2(g) → Ni(s) + Cl2(g) at 25 °C is 0.29 eV, 63% under CCSD(T)'s 0.78 (which uses the metal's measured sublimation), and optB88-vdW's is near it. So their growth, above all by the precursor alone, may be false or begin too cold. Any metal from the precursor by itself grows at this compound face's rates, though it would soon cover the face, so such growth may be false. In rev-vdW-DF2 NiCl2's dose is over 10,000 times its vapour pressure at 50 to 275 °C, so it would probably just condense there. The model doesn't let it, so any growth there may be false.", "rev-vdW-DF2": 623.0, "r²SCAN+rVV10": 923.0, "RPBE": 923.0}, {"member": "NiCp(NO)", "note": "No temperature can be given in rev-vdW-DF2, r²SCAN+rVV10, optB88-vdW and RPBE. The precursor's carbon has no sink in the model's main runs, so any that stays shuts the face, and limits the growth by assumption. A lack of deposition by the precursor alone, or a window's upper end, is therefore no sign that it's stable. In the other limit, if its carbon can also become graphite with no barrier, which may be too easy, the precursor alone still stops up to 650 °C in rev-vdW-DF2. Other residues, or fragments that don't reach bare C, can still shut the face, so that is no sign of stability either."}]}, {"quantity": "the lowest temperature at which one dose of the precursor by itself leaves a C atom a nm² in broken ligands, in K", "methods_and_checks": ["Our own mean-field simulations of thermal ALD on one face of the film, every 25 °C from 50 to 650 °C, with rate constants from plane-wave DFT: rev-vdW-DF2's structures and vibrations, and each functional's single points. Doses are 10 Pa of the precursor for 2 s and 100 Pa of each co-reactant for 10 s. optB88-vdW is close kin to rev-vdW-DF2, and RPBE has no dispersion, which can give a molecule a false barrier to landing. The model has only the film's own surface and buries free carbon only where a quantity says so, so it can miss the decomposition that ends a real window. It assumes that by-products never return, so that an uphill cycle can run, that a dose of Si or B limits itself, and that just one layer of a compound film can react in a cycle, and mixes freely. It also assumes that H and a co-reactant's own species don't crowd the precursor's, though in DFT's layers they do. Many windows rest on that, so a note gives rev-vdW-DF2's value with shared crowding where it differs. Each cycle has its own list of steps, whose choice can change a carbon-bearing precursor's growth hundreds of times, and decide whether there is any. A full layer can jam, since a step's products need their whole size in it, which can give a false lack of growth. Growth can be very sensitive to those sizes: making one residue 7% smaller cut one cycle's a hundredfold, and giving fragments that differ only in H their own sizes, in place of one, moved some onsets by over 200 K, in several functionals alike. Growth counts as the film's where it's near its composition, the precursor doesn't go on depositing with its residues, and no one foreign solid stays favoured, with over one atom a nm² of its foreign elements on the face, through all the doses (in unlimited growth, the precursor's) of the last cycle, or of most of the last ones where they swing. One usually is after some dose, so a real film may be impure. Growth doesn't count as self-limited where a longer dose of the precursor, or of a co-reactant with Al or Zn, was found to raise the deposit steeply, to several layers. All four functionals put every checked deposition from a halide, a carbonyl or RuO4 too far uphill, by about half of its enthalpy's mean size, so a lack of growth, or etching, may be false even where they agree. This model missed our pass mark against published processes (70% of each outcome right, and temperatures within 50 K, better than guessing their median and 75% in order). So did an earlier version, whose cases guided its changes. It ran at its own doses, on flat faces, and is fitted to no case, but wasn't built blind to any. Growth counted, self-limited or not, at any temperature that the paper tried, unless one foreign solid stayed favoured. The figures are rev-vdW-DF2's. Its new cases are too few for a pass. Of 6 processes that grew the metal, it grew it in 3, but all of those are just old cases with one more dose. In 6 that grew an oxide or a nitride, it grew no metal, but nothing else either. For 7 precursors, its temperatures of decomposition were a mean 219 K from the published ones (42% of the absolute temperature; +162 K with its sign), or 120 K (23%; +40 K) if their carbon can become graphite, against 85 K for guessing their median. Many of the published ones are only upper bounds, and one is disputed. On the old cases, which are no test of the changes, it grew the metal in 19 of the 24 that did (RPBE in 4, and rev-vdW-DF2 in 2 if every adsorbate crowds every other), and wrongly in 3 of the 11 that didn't. It was off by 78 K (16%; +58 K) in 18 lowest reported temperatures of growth, against 47 K for guessing, and by 267 K (50%; +255 K) in 8 of decomposition, or 126 K (24%; +37 K) with graphite, against 86 K. Temperatures outside 50 to 650 °C count as those ends, and without graphite 9 of the 15 precursors didn't decompose below 650 °C. Most of the processes that grew the metal burn the ligands of Ru, Rh or Ir, and none confirms the model's growth from a chloride, or of a silicide or an aluminide. The model also missed our pass mark on published processes for Co, Cu, Ni, Pt, W and four nitrides, with no silicide or aluminide among them. They were listed beforehand, but the model was then changed after runs on closely related cycles, and a few weren't calculated. In rev-vdW-DF2 it grew the metal in 13 of 15 that did (7 if every adsorbate crowds every other, and 4 in RPBE), though two of those were only a Cu precursor's own decomposition. The count stayed at 13 until more of nitrogen's steps were added, which made it 14, but that came after these results had been seen, so the gain is no test. It grew the metal in just 2 of 12 more that had been set aside as poorer tests. It grew a conducting nitride in 2 of 10 that did, and only from 450 °C. Of 28 that gave an oxide, another nitride or nothing, it wrongly grew the conductor in 11 (4 with that crowding), and nothing in 14. With O₂ or O₃ as the only co-reactant, all 12 processes of Co, Cu, Ni and W really gave oxides, but it gave the metal in 7. It was off by a mean 122 K (23% of the absolute temperature; +89 K with its sign) in 11 lowest reported temperatures of growth, most of all on the nitrides, against 79 K for guessing their median. In 11 temperatures of decomposition, many only bounds and none on Cu or Ni, it was off by 264 K (51%; +264 K), or 135 K (26%; +84 K) with graphite, against 66 K. Those figures count as 650 °C the 2 that didn't grow below that, and the 7 that didn't decompose (1 with graphite)."], "members": [{"member": "Ni(CH2CHCH2)2", "note": "None up to 923 K in RPBE. Perhaps lower in rev-vdW-DF2, r²SCAN+rVV10 and optB88-vdW. Any metal from the precursor by itself grows at this compound face's rates, though it would soon cover the face, so such growth may be false. The precursor's carbon has no sink in the model's main runs, so any that stays shuts the face, and limits the growth by assumption. A lack of deposition by the precursor alone, or a window's upper end, is therefore no sign that it's stable. In the other limit, if its carbon can also become graphite with no barrier, which may be too easy, the precursor alone first goes on depositing at 150 °C in rev-vdW-DF2. Only bare C atoms and chains become graphite, so any other fragments can jam the face, and delay that by over 100 K.", "rev-vdW-DF2": 323.0, "r²SCAN+rVV10": 323.0, "optB88-vdW": 323.0}, {"member": "Ni(CH2CHCH2)Cp", "note": "None up to 923 K in RPBE. Perhaps lower in r²SCAN+rVV10. The precursor's carbon has no sink in the model's main runs, so any that stays shuts the face, and limits the growth by assumption. A lack of deposition by the precursor alone, or a window's upper end, is therefore no sign that it's stable. In the other limit, if its carbon can also become graphite with no barrier, which may be too easy, the precursor alone first goes on depositing at 400 °C in rev-vdW-DF2. Only bare C atoms and chains become graphite, so any other fragments can jam the face, and delay that by over 100 K.", "rev-vdW-DF2": 423.0, "r²SCAN+rVV10": 323.0, "optB88-vdW": 473.0}, {"member": "Ni(CO)4", "note": "None up to 923 K in RPBE. With shared crowding, none. Any metal from the precursor by itself grows at this compound face's rates, though it would soon cover the face, so such growth may be false. The precursor's carbon has no sink in the model's main runs, so any that stays shuts the face, and limits the growth by assumption. A lack of deposition by the precursor alone, or a window's upper end, is therefore no sign that it's stable. In the other limit, if its carbon can also become graphite with no barrier, which may be too easy, the precursor alone first goes on depositing at 50 °C in rev-vdW-DF2. Only bare C atoms and chains become graphite, so any other fragments can jam the face, and delay that by over 100 K.", "rev-vdW-DF2": 748.0, "r²SCAN+rVV10": 673.0, "optB88-vdW": 823.0}, {"member": "Ni(EtCp)2", "note": "None up to 923 K in rev-vdW-DF2 and RPBE. Perhaps lower in r²SCAN+rVV10. Any metal from the precursor by itself grows at this compound face's rates, though it would soon cover the face, so such growth may be false. The precursor's carbon has no sink in the model's main runs, so any that stays shuts the face, and limits the growth by assumption. A lack of deposition by the precursor alone, or a window's upper end, is therefore no sign that it's stable. In the other limit, if its carbon can also become graphite with no barrier, which may be too easy, the precursor alone first goes on depositing at 225 °C in rev-vdW-DF2. Only bare C atoms and chains become graphite, so any other fragments can jam the face, and delay that by over 100 K.", "r²SCAN+rVV10": 323.0, "optB88-vdW": 498.0}, {"member": "Ni(Me-amd)2", "note": "None up to 923 K in RPBE. Perhaps lower in r²SCAN+rVV10. Any metal from the precursor by itself grows at this compound face's rates, though it would soon cover the face, so such growth may be false. As the precursor lands, a ligand already lets go of much of its hold on the metal, so its binding includes that, and its first barriers aren't those of the whole molecule. Whether a search finds such a form is partly chance, and can make similar precursors' binding differ by over 2 eV. The precursor's carbon has no sink in the model's main runs, so any that stays shuts the face, and limits the growth by assumption. A lack of deposition by the precursor alone, or a window's upper end, is therefore no sign that it's stable. In the other limit, if its carbon can also become graphite with no barrier, which may be too easy, the precursor alone first goes on depositing at 75 °C in rev-vdW-DF2. Only bare C atoms and chains become graphite, so any other fragments can jam the face, and delay that by over 100 K.", "rev-vdW-DF2": 348.0, "r²SCAN+rVV10": 323.0, "optB88-vdW": 398.0}, {"member": "Ni(acac)2", "note": "None up to 923 K in RPBE. Perhaps lower in rev-vdW-DF2, r²SCAN+rVV10 and optB88-vdW. The precursor's carbon has no sink in the model's main runs, so any that stays shuts the face, and limits the growth by assumption. A lack of deposition by the precursor alone, or a window's upper end, is therefore no sign that it's stable. In the other limit, if its carbon can also become graphite with no barrier, which may be too easy, the precursor alone still stops up to 650 °C in rev-vdW-DF2. Other residues, or fragments that don't reach bare C, can still shut the face, so that is no sign of stability either.", "rev-vdW-DF2": 323.0, "r²SCAN+rVV10": 323.0, "optB88-vdW": 323.0}, {"member": "Ni(dmap)2", "note": "None up to 923 K in RPBE. With shared crowding, 423 K. Any metal from the precursor by itself grows at this compound face's rates, though it would soon cover the face, so such growth may be false. The precursor's carbon has no sink in the model's main runs, so any that stays shuts the face, and limits the growth by assumption. A lack of deposition by the precursor alone, or a window's upper end, is therefore no sign that it's stable. In the other limit, if its carbon can also become graphite with no barrier, which may be too easy, the precursor alone first goes on depositing at 75 °C in rev-vdW-DF2. Only bare C atoms and chains become graphite, so any other fragments can jam the face, and delay that by over 100 K.", "rev-vdW-DF2": 398.0, "r²SCAN+rVV10": 398.0}, {"member": "Ni(iPr-amd)2", "note": "None up to 923 K in RPBE. Perhaps lower in rev-vdW-DF2, r²SCAN+rVV10 and optB88-vdW. As the precursor lands, a ligand already lets go of much of its hold on the metal, so its binding includes that, and its first barriers aren't those of the whole molecule. Whether a search finds such a form is partly chance, and can make similar precursors' binding differ by over 2 eV. The precursor's carbon has no sink in the model's main runs, so any that stays shuts the face, and limits the growth by assumption. A lack of deposition by the precursor alone, or a window's upper end, is therefore no sign that it's stable. In the other limit, if its carbon can also become graphite with no barrier, which may be too easy, the precursor alone first goes on depositing at 450 °C in rev-vdW-DF2. Only bare C atoms and chains become graphite, so any other fragments can jam the face, and delay that by over 100 K.", "rev-vdW-DF2": 323.0, "r²SCAN+rVV10": 323.0, "optB88-vdW": 323.0}, {"member": "Ni(iPr-dad)2", "note": "None up to 923 K in RPBE. Perhaps lower in rev-vdW-DF2, r²SCAN+rVV10 and optB88-vdW. The precursor's carbon has no sink in the model's main runs, so any that stays shuts the face, and limits the growth by assumption. A lack of deposition by the precursor alone, or a window's upper end, is therefore no sign that it's stable. In the other limit, if its carbon can also become graphite with no barrier, which may be too easy, the precursor alone first goes on depositing at 500 °C in rev-vdW-DF2. Only bare C atoms and chains become graphite, so any other fragments can jam the face, and delay that by over 100 K.", "rev-vdW-DF2": 323.0, "r²SCAN+rVV10": 323.0, "optB88-vdW": 323.0}, {"member": "Ni(tmeda)Cl2", "note": "With shared crowding, 598 K. The precursor's carbon has no sink in the model's main runs, so any that stays shuts the face, and limits the growth by assumption. A lack of deposition by the precursor alone, or a window's upper end, is therefore no sign that it's stable. In the other limit, if its carbon can also become graphite with no barrier, which may be too easy, the precursor alone first goes on depositing at 425 °C in rev-vdW-DF2. Only bare C atoms and chains become graphite, so any other fragments can jam the face, and delay that by over 100 K. Each functional takes free Ni(tmeda)Cl2 at its own lowest spin, with 0 unpaired electrons in rev-vdW-DF2, but 2 in r²SCAN+rVV10 and 2 in RPBE. On the face they all began from rev-vdW-DF2's spin, so one that favours another may bind it too weakly, by up to several tenths of an eV.", "r²SCAN+rVV10": 348.0, "optB88-vdW": 648.0, "RPBE": 898.0}, {"member": "NiCp(NO)", "note": "The precursor's carbon has no sink in the model's main runs, so any that stays shuts the face, and limits the growth by assumption. A lack of deposition by the precursor alone, or a window's upper end, is therefore no sign that it's stable. In the other limit, if its carbon can also become graphite with no barrier, which may be too easy, the precursor alone still stops up to 650 °C in rev-vdW-DF2. Other residues, or fragments that don't reach bare C, can still shut the face, so that is no sign of stability either.", "rev-vdW-DF2": 598.0, "r²SCAN+rVV10": 623.0, "optB88-vdW": 598.0, "RPBE": 698.0}]}, {"quantity": "the lowest temperature at which the precursor by itself goes on depositing if its carbon can also become graphite with no barrier, in K", "methods_and_checks": ["Our own mean-field simulations of thermal ALD on one face of the film, every 25 °C from 50 to 650 °C, with rate constants from plane-wave DFT: rev-vdW-DF2's structures and vibrations, and each functional's single points. Doses are 10 Pa of the precursor for 2 s and 100 Pa of each co-reactant for 10 s. optB88-vdW is close kin to rev-vdW-DF2, and RPBE has no dispersion, which can give a molecule a false barrier to landing. The model has only the film's own surface and buries free carbon only where a quantity says so, so it can miss the decomposition that ends a real window. It assumes that by-products never return, so that an uphill cycle can run, that a dose of Si or B limits itself, and that just one layer of a compound film can react in a cycle, and mixes freely. It also assumes that H and a co-reactant's own species don't crowd the precursor's, though in DFT's layers they do. Many windows rest on that, so a note gives rev-vdW-DF2's value with shared crowding where it differs. Each cycle has its own list of steps, whose choice can change a carbon-bearing precursor's growth hundreds of times, and decide whether there is any. A full layer can jam, since a step's products need their whole size in it, which can give a false lack of growth. Growth can be very sensitive to those sizes: making one residue 7% smaller cut one cycle's a hundredfold, and giving fragments that differ only in H their own sizes, in place of one, moved some onsets by over 200 K, in several functionals alike. Growth counts as the film's where it's near its composition, the precursor doesn't go on depositing with its residues, and no one foreign solid stays favoured, with over one atom a nm² of its foreign elements on the face, through all the doses (in unlimited growth, the precursor's) of the last cycle, or of most of the last ones where they swing. One usually is after some dose, so a real film may be impure. Growth doesn't count as self-limited where a longer dose of the precursor, or of a co-reactant with Al or Zn, was found to raise the deposit steeply, to several layers. All four functionals put every checked deposition from a halide, a carbonyl or RuO4 too far uphill, by about half of its enthalpy's mean size, so a lack of growth, or etching, may be false even where they agree. This model missed our pass mark against published processes (70% of each outcome right, and temperatures within 50 K, better than guessing their median and 75% in order). So did an earlier version, whose cases guided its changes. It ran at its own doses, on flat faces, and is fitted to no case, but wasn't built blind to any. Growth counted, self-limited or not, at any temperature that the paper tried, unless one foreign solid stayed favoured. The figures are rev-vdW-DF2's. Its new cases are too few for a pass. Of 6 processes that grew the metal, it grew it in 3, but all of those are just old cases with one more dose. In 6 that grew an oxide or a nitride, it grew no metal, but nothing else either. For 7 precursors, its temperatures of decomposition were a mean 219 K from the published ones (42% of the absolute temperature; +162 K with its sign), or 120 K (23%; +40 K) if their carbon can become graphite, against 85 K for guessing their median. Many of the published ones are only upper bounds, and one is disputed. On the old cases, which are no test of the changes, it grew the metal in 19 of the 24 that did (RPBE in 4, and rev-vdW-DF2 in 2 if every adsorbate crowds every other), and wrongly in 3 of the 11 that didn't. It was off by 78 K (16%; +58 K) in 18 lowest reported temperatures of growth, against 47 K for guessing, and by 267 K (50%; +255 K) in 8 of decomposition, or 126 K (24%; +37 K) with graphite, against 86 K. Temperatures outside 50 to 650 °C count as those ends, and without graphite 9 of the 15 precursors didn't decompose below 650 °C. Most of the processes that grew the metal burn the ligands of Ru, Rh or Ir, and none confirms the model's growth from a chloride, or of a silicide or an aluminide. The model also missed our pass mark on published processes for Co, Cu, Ni, Pt, W and four nitrides, with no silicide or aluminide among them. They were listed beforehand, but the model was then changed after runs on closely related cycles, and a few weren't calculated. In rev-vdW-DF2 it grew the metal in 13 of 15 that did (7 if every adsorbate crowds every other, and 4 in RPBE), though two of those were only a Cu precursor's own decomposition. The count stayed at 13 until more of nitrogen's steps were added, which made it 14, but that came after these results had been seen, so the gain is no test. It grew the metal in just 2 of 12 more that had been set aside as poorer tests. It grew a conducting nitride in 2 of 10 that did, and only from 450 °C. Of 28 that gave an oxide, another nitride or nothing, it wrongly grew the conductor in 11 (4 with that crowding), and nothing in 14. With O₂ or O₃ as the only co-reactant, all 12 processes of Co, Cu, Ni and W really gave oxides, but it gave the metal in 7. It was off by a mean 122 K (23% of the absolute temperature; +89 K with its sign) in 11 lowest reported temperatures of growth, most of all on the nitrides, against 79 K for guessing their median. In 11 temperatures of decomposition, many only bounds and none on Cu or Ni, it was off by 264 K (51%; +264 K), or 135 K (26%; +84 K) with graphite, against 66 K. Those figures count as 650 °C the 2 that didn't grow below that, and the 7 that didn't decompose (1 with graphite)."], "members": [{"member": "Ni(CH2CHCH2)2", "note": "No temperature can be given in RPBE. Any metal from the precursor by itself grows at this compound face's rates, though it would soon cover the face, so such growth may be false. The precursor's carbon has no sink in the model's main runs, so any that stays shuts the face, and limits the growth by assumption. A lack of deposition by the precursor alone, or a window's upper end, is therefore no sign that it's stable. In the other limit, if its carbon can also become graphite with no barrier, which may be too easy, the precursor alone first goes on depositing at 150 °C in rev-vdW-DF2. Only bare C atoms and chains become graphite, so any other fragments can jam the face, and delay that by over 100 K.", "rev-vdW-DF2": 423.0, "r²SCAN+rVV10": 423.0}, {"member": "Ni(CH2CHCH2)Cp", "note": "No temperature can be given in RPBE. The precursor's carbon has no sink in the model's main runs, so any that stays shuts the face, and limits the growth by assumption. A lack of deposition by the precursor alone, or a window's upper end, is therefore no sign that it's stable. In the other limit, if its carbon can also become graphite with no barrier, which may be too easy, the precursor alone first goes on depositing at 400 °C in rev-vdW-DF2. Only bare C atoms and chains become graphite, so any other fragments can jam the face, and delay that by over 100 K.", "rev-vdW-DF2": 673.0, "r²SCAN+rVV10": 648.0, "optB88-vdW": 698.0}, {"member": "Ni(CO)4", "note": "Perhaps lower in rev-vdW-DF2, optB88-vdW and RPBE. With shared crowding, 348 K. Any metal from the precursor by itself grows at this compound face's rates, though it would soon cover the face, so such growth may be false. The precursor's carbon has no sink in the model's main runs, so any that stays shuts the face, and limits the growth by assumption. A lack of deposition by the precursor alone, or a window's upper end, is therefore no sign that it's stable. In the other limit, if its carbon can also become graphite with no barrier, which may be too easy, the precursor alone first goes on depositing at 50 °C in rev-vdW-DF2. Only bare C atoms and chains become graphite, so any other fragments can jam the face, and delay that by over 100 K.", "rev-vdW-DF2": 323.0, "r²SCAN+rVV10": 348.0, "optB88-vdW": 323.0, "RPBE": 323.0}, {"member": "Ni(EtCp)2", "note": "No temperature can be given in RPBE. Any metal from the precursor by itself grows at this compound face's rates, though it would soon cover the face, so such growth may be false. The precursor's carbon has no sink in the model's main runs, so any that stays shuts the face, and limits the growth by assumption. A lack of deposition by the precursor alone, or a window's upper end, is therefore no sign that it's stable. In the other limit, if its carbon can also become graphite with no barrier, which may be too easy, the precursor alone first goes on depositing at 225 °C in rev-vdW-DF2. Only bare C atoms and chains become graphite, so any other fragments can jam the face, and delay that by over 100 K.", "rev-vdW-DF2": 498.0, "r²SCAN+rVV10": 623.0, "optB88-vdW": 523.0}, {"member": "Ni(Me-amd)2", "note": "Any metal from the precursor by itself grows at this compound face's rates, though it would soon cover the face, so such growth may be false. As the precursor lands, a ligand already lets go of much of its hold on the metal, so its binding includes that, and its first barriers aren't those of the whole molecule. Whether a search finds such a form is partly chance, and can make similar precursors' binding differ by over 2 eV. The precursor's carbon has no sink in the model's main runs, so any that stays shuts the face, and limits the growth by assumption. A lack of deposition by the precursor alone, or a window's upper end, is therefore no sign that it's stable. In the other limit, if its carbon can also become graphite with no barrier, which may be too easy, the precursor alone first goes on depositing at 75 °C in rev-vdW-DF2. Only bare C atoms and chains become graphite, so any other fragments can jam the face, and delay that by over 100 K.", "rev-vdW-DF2": 348.0, "r²SCAN+rVV10": 598.0, "optB88-vdW": 398.0, "RPBE": 473.0}, {"member": "Ni(acac)2", "note": "No temperature can be given in rev-vdW-DF2, r²SCAN+rVV10, optB88-vdW and RPBE. The precursor's carbon has no sink in the model's main runs, so any that stays shuts the face, and limits the growth by assumption. A lack of deposition by the precursor alone, or a window's upper end, is therefore no sign that it's stable. In the other limit, if its carbon can also become graphite with no barrier, which may be too easy, the precursor alone still stops up to 650 °C in rev-vdW-DF2. Other residues, or fragments that don't reach bare C, can still shut the face, so that is no sign of stability either."}, {"member": "Ni(dmap)2", "note": "No temperature can be given in RPBE. Any metal from the precursor by itself grows at this compound face's rates, though it would soon cover the face, so such growth may be false. The precursor's carbon has no sink in the model's main runs, so any that stays shuts the face, and limits the growth by assumption. A lack of deposition by the precursor alone, or a window's upper end, is therefore no sign that it's stable. In the other limit, if its carbon can also become graphite with no barrier, which may be too easy, the precursor alone first goes on depositing at 75 °C in rev-vdW-DF2. Only bare C atoms and chains become graphite, so any other fragments can jam the face, and delay that by over 100 K.", "rev-vdW-DF2": 348.0, "optB88-vdW": 398.0}, {"member": "Ni(iPr-amd)2", "note": "No temperature can be given in RPBE. As the precursor lands, a ligand already lets go of much of its hold on the metal, so its binding includes that, and its first barriers aren't those of the whole molecule. Whether a search finds such a form is partly chance, and can make similar precursors' binding differ by over 2 eV. The precursor's carbon has no sink in the model's main runs, so any that stays shuts the face, and limits the growth by assumption. A lack of deposition by the precursor alone, or a window's upper end, is therefore no sign that it's stable. In the other limit, if its carbon can also become graphite with no barrier, which may be too easy, the precursor alone first goes on depositing at 450 °C in rev-vdW-DF2. Only bare C atoms and chains become graphite, so any other fragments can jam the face, and delay that by over 100 K.", "rev-vdW-DF2": 723.0, "r²SCAN+rVV10": 798.0, "optB88-vdW": 748.0}, {"member": "Ni(iPr-dad)2", "note": "No temperature can be given in RPBE. The precursor's carbon has no sink in the model's main runs, so any that stays shuts the face, and limits the growth by assumption. A lack of deposition by the precursor alone, or a window's upper end, is therefore no sign that it's stable. In the other limit, if its carbon can also become graphite with no barrier, which may be too easy, the precursor alone first goes on depositing at 500 °C in rev-vdW-DF2. Only bare C atoms and chains become graphite, so any other fragments can jam the face, and delay that by over 100 K.", "rev-vdW-DF2": 773.0, "r²SCAN+rVV10": 848.0, "optB88-vdW": 798.0}, {"member": "Ni(tmeda)Cl2", "note": "With shared crowding, 723 K. The precursor's carbon has no sink in the model's main runs, so any that stays shuts the face, and limits the growth by assumption. A lack of deposition by the precursor alone, or a window's upper end, is therefore no sign that it's stable. In the other limit, if its carbon can also become graphite with no barrier, which may be too easy, the precursor alone first goes on depositing at 425 °C in rev-vdW-DF2. Only bare C atoms and chains become graphite, so any other fragments can jam the face, and delay that by over 100 K. Each functional takes free Ni(tmeda)Cl2 at its own lowest spin, with 0 unpaired electrons in rev-vdW-DF2, but 2 in r²SCAN+rVV10 and 2 in RPBE. On the face they all began from rev-vdW-DF2's spin, so one that favours another may bind it too weakly, by up to several tenths of an eV.", "rev-vdW-DF2": 698.0, "r²SCAN+rVV10": 773.0, "optB88-vdW": 698.0, "RPBE": 873.0}, {"member": "NiCp(NO)", "note": "No temperature can be given in rev-vdW-DF2, r²SCAN+rVV10, optB88-vdW and RPBE. The precursor's carbon has no sink in the model's main runs, so any that stays shuts the face, and limits the growth by assumption. A lack of deposition by the precursor alone, or a window's upper end, is therefore no sign that it's stable. In the other limit, if its carbon can also become graphite with no barrier, which may be too easy, the precursor alone still stops up to 650 °C in rev-vdW-DF2. Other residues, or fragments that don't reach bare C, can still shut the face, so that is no sign of stability either."}]}, {"quantity": "the width of the film's window of self-limited growth up to 400 °C, in K (25 for each temperature in it)", "methods_and_checks": ["Our own mean-field simulations of thermal ALD on one face of the film, every 25 °C from 50 to 650 °C, with rate constants from plane-wave DFT: rev-vdW-DF2's structures and vibrations, and each functional's single points. Doses are 10 Pa of the precursor for 2 s and 100 Pa of each co-reactant for 10 s. optB88-vdW is close kin to rev-vdW-DF2, and RPBE has no dispersion, which can give a molecule a false barrier to landing. The model has only the film's own surface and buries free carbon only where a quantity says so, so it can miss the decomposition that ends a real window. It assumes that by-products never return, so that an uphill cycle can run, that a dose of Si or B limits itself, and that just one layer of a compound film can react in a cycle, and mixes freely. It also assumes that H and a co-reactant's own species don't crowd the precursor's, though in DFT's layers they do. Many windows rest on that, so a note gives rev-vdW-DF2's value with shared crowding where it differs. Each cycle has its own list of steps, whose choice can change a carbon-bearing precursor's growth hundreds of times, and decide whether there is any. A full layer can jam, since a step's products need their whole size in it, which can give a false lack of growth. Growth can be very sensitive to those sizes: making one residue 7% smaller cut one cycle's a hundredfold, and giving fragments that differ only in H their own sizes, in place of one, moved some onsets by over 200 K, in several functionals alike. Growth counts as the film's where it's near its composition, the precursor doesn't go on depositing with its residues, and no one foreign solid stays favoured, with over one atom a nm² of its foreign elements on the face, through all the doses (in unlimited growth, the precursor's) of the last cycle, or of most of the last ones where they swing. One usually is after some dose, so a real film may be impure. Growth doesn't count as self-limited where a longer dose of the precursor, or of a co-reactant with Al or Zn, was found to raise the deposit steeply, to several layers. All four functionals put every checked deposition from a halide, a carbonyl or RuO4 too far uphill, by about half of its enthalpy's mean size, so a lack of growth, or etching, may be false even where they agree. This model missed our pass mark against published processes (70% of each outcome right, and temperatures within 50 K, better than guessing their median and 75% in order). So did an earlier version, whose cases guided its changes. It ran at its own doses, on flat faces, and is fitted to no case, but wasn't built blind to any. Growth counted, self-limited or not, at any temperature that the paper tried, unless one foreign solid stayed favoured. The figures are rev-vdW-DF2's. Its new cases are too few for a pass. Of 6 processes that grew the metal, it grew it in 3, but all of those are just old cases with one more dose. In 6 that grew an oxide or a nitride, it grew no metal, but nothing else either. For 7 precursors, its temperatures of decomposition were a mean 219 K from the published ones (42% of the absolute temperature; +162 K with its sign), or 120 K (23%; +40 K) if their carbon can become graphite, against 85 K for guessing their median. Many of the published ones are only upper bounds, and one is disputed. On the old cases, which are no test of the changes, it grew the metal in 19 of the 24 that did (RPBE in 4, and rev-vdW-DF2 in 2 if every adsorbate crowds every other), and wrongly in 3 of the 11 that didn't. It was off by 78 K (16%; +58 K) in 18 lowest reported temperatures of growth, against 47 K for guessing, and by 267 K (50%; +255 K) in 8 of decomposition, or 126 K (24%; +37 K) with graphite, against 86 K. Temperatures outside 50 to 650 °C count as those ends, and without graphite 9 of the 15 precursors didn't decompose below 650 °C. Most of the processes that grew the metal burn the ligands of Ru, Rh or Ir, and none confirms the model's growth from a chloride, or of a silicide or an aluminide. The model also missed our pass mark on published processes for Co, Cu, Ni, Pt, W and four nitrides, with no silicide or aluminide among them. They were listed beforehand, but the model was then changed after runs on closely related cycles, and a few weren't calculated. In rev-vdW-DF2 it grew the metal in 13 of 15 that did (7 if every adsorbate crowds every other, and 4 in RPBE), though two of those were only a Cu precursor's own decomposition. The count stayed at 13 until more of nitrogen's steps were added, which made it 14, but that came after these results had been seen, so the gain is no test. It grew the metal in just 2 of 12 more that had been set aside as poorer tests. It grew a conducting nitride in 2 of 10 that did, and only from 450 °C. Of 28 that gave an oxide, another nitride or nothing, it wrongly grew the conductor in 11 (4 with that crowding), and nothing in 14. With O₂ or O₃ as the only co-reactant, all 12 processes of Co, Cu, Ni and W really gave oxides, but it gave the metal in 7. It was off by a mean 122 K (23% of the absolute temperature; +89 K with its sign) in 11 lowest reported temperatures of growth, most of all on the nitrides, against 79 K for guessing their median. In 11 temperatures of decomposition, many only bounds and none on Cu or Ni, it was off by 264 K (51%; +264 K), or 135 K (26%; +84 K) with graphite, against 66 K. Those figures count as 650 °C the 2 that didn't grow below that, and the 7 that didn't decompose (1 with graphite)."], "members": [{"member": "Ni(CH2CHCH2)2", "note": "Any metal from the precursor by itself grows at this compound face's rates, though it would soon cover the face, so such growth may be false. The precursor's carbon has no sink in the model's main runs, so any that stays shuts the face, and limits the growth by assumption. A lack of deposition by the precursor alone, or a window's upper end, is therefore no sign that it's stable. In the other limit, if its carbon can also become graphite with no barrier, which may be too easy, the precursor alone first goes on depositing at 150 °C in rev-vdW-DF2. Only bare C atoms and chains become graphite, so any other fragments can jam the face, and delay that by over 100 K.", "rev-vdW-DF2": 0.0, "r²SCAN+rVV10": 0.0, "optB88-vdW": 0.0, "RPBE": 0.0}, {"member": "Ni(CH2CHCH2)Cp", "note": "The precursor's carbon has no sink in the model's main runs, so any that stays shuts the face, and limits the growth by assumption. A lack of deposition by the precursor alone, or a window's upper end, is therefore no sign that it's stable. In the other limit, if its carbon can also become graphite with no barrier, which may be too easy, the precursor alone first goes on depositing at 400 °C in rev-vdW-DF2. Only bare C atoms and chains become graphite, so any other fragments can jam the face, and delay that by over 100 K.", "rev-vdW-DF2": 0.0, "r²SCAN+rVV10": 0.0, "optB88-vdW": 0.0, "RPBE": 0.0}, {"member": "Ni(CO)4", "note": "Any metal from the precursor by itself grows at this compound face's rates, though it would soon cover the face, so such growth may be false. The precursor's carbon has no sink in the model's main runs, so any that stays shuts the face, and limits the growth by assumption. A lack of deposition by the precursor alone, or a window's upper end, is therefore no sign that it's stable. In the other limit, if its carbon can also become graphite with no barrier, which may be too easy, the precursor alone first goes on depositing at 50 °C in rev-vdW-DF2. Only bare C atoms and chains become graphite, so any other fragments can jam the face, and delay that by over 100 K. Near or below the simulated amounts of Al(CH3)*, DFT's layers rebuild the face or react, so their saturation is unsure, and a real face may go on reacting.", "rev-vdW-DF2": 0.0, "r²SCAN+rVV10": 0.0, "optB88-vdW": 0.0, "RPBE": 0.0}, {"member": "Ni(EtCp)2", "note": "Any metal from the precursor by itself grows at this compound face's rates, though it would soon cover the face, so such growth may be false. The precursor's carbon has no sink in the model's main runs, so any that stays shuts the face, and limits the growth by assumption. A lack of deposition by the precursor alone, or a window's upper end, is therefore no sign that it's stable. In the other limit, if its carbon can also become graphite with no barrier, which may be too easy, the precursor alone first goes on depositing at 225 °C in rev-vdW-DF2. Only bare C atoms and chains become graphite, so any other fragments can jam the face, and delay that by over 100 K.", "rev-vdW-DF2": 0.0, "r²SCAN+rVV10": 0.0, "optB88-vdW": 0.0, "RPBE": 0.0}, {"member": "Ni(Me-amd)2", "note": "Any metal from the precursor by itself grows at this compound face's rates, though it would soon cover the face, so such growth may be false. As the precursor lands, a ligand already lets go of much of its hold on the metal, so its binding includes that, and its first barriers aren't those of the whole molecule. Whether a search finds such a form is partly chance, and can make similar precursors' binding differ by over 2 eV. The precursor's carbon has no sink in the model's main runs, so any that stays shuts the face, and limits the growth by assumption. A lack of deposition by the precursor alone, or a window's upper end, is therefore no sign that it's stable. In the other limit, if its carbon can also become graphite with no barrier, which may be too easy, the precursor alone first goes on depositing at 75 °C in rev-vdW-DF2. Only bare C atoms and chains become graphite, so any other fragments can jam the face, and delay that by over 100 K. At 175 °C in rev-vdW-DF2 the cycles don't settle, but swing, and their mean is given. Such swings need the model's uniform layer, and may not be real.", "rev-vdW-DF2": 0.0, "r²SCAN+rVV10": 0.0, "optB88-vdW": 0.0, "RPBE": 0.0}, {"member": "Ni(PF3)4", "rev-vdW-DF2": 0.0, "r²SCAN+rVV10": 0.0, "optB88-vdW": 0.0, "RPBE": 0.0}, {"member": "Ni(acac)2", "note": "The precursor's carbon has no sink in the model's main runs, so any that stays shuts the face, and limits the growth by assumption. A lack of deposition by the precursor alone, or a window's upper end, is therefore no sign that it's stable. In the other limit, if its carbon can also become graphite with no barrier, which may be too easy, the precursor alone still stops up to 650 °C in rev-vdW-DF2. Other residues, or fragments that don't reach bare C, can still shut the face, so that is no sign of stability either. At 150 °C in rev-vdW-DF2 the cycles don't settle, but swing, and their mean is given. Such swings need the model's uniform layer, and may not be real.", "rev-vdW-DF2": 0.0, "r²SCAN+rVV10": 0.0, "optB88-vdW": 0.0, "RPBE": 0.0}, {"member": "Ni(dmap)2", "note": "Any metal from the precursor by itself grows at this compound face's rates, though it would soon cover the face, so such growth may be false. The precursor's carbon has no sink in the model's main runs, so any that stays shuts the face, and limits the growth by assumption. A lack of deposition by the precursor alone, or a window's upper end, is therefore no sign that it's stable. In the other limit, if its carbon can also become graphite with no barrier, which may be too easy, the precursor alone first goes on depositing at 75 °C in rev-vdW-DF2. Only bare C atoms and chains become graphite, so any other fragments can jam the face, and delay that by over 100 K. Growth counts as self-limited at 300 to 325 °C in optB88-vdW, though it's unlimited at a lower temperature. Only thresholds tell the two apart, so it may still rise in step with the dose.", "rev-vdW-DF2": 0.0, "r²SCAN+rVV10": 0.0, "optB88-vdW": 0.0, "RPBE": 0.0}, {"member": "Ni(iPr-amd)2", "note": "As the precursor lands, a ligand already lets go of much of its hold on the metal, so its binding includes that, and its first barriers aren't those of the whole molecule. Whether a search finds such a form is partly chance, and can make similar precursors' binding differ by over 2 eV. The precursor's carbon has no sink in the model's main runs, so any that stays shuts the face, and limits the growth by assumption. A lack of deposition by the precursor alone, or a window's upper end, is therefore no sign that it's stable. In the other limit, if its carbon can also become graphite with no barrier, which may be too easy, the precursor alone first goes on depositing at 450 °C in rev-vdW-DF2. Only bare C atoms and chains become graphite, so any other fragments can jam the face, and delay that by over 100 K.", "rev-vdW-DF2": 0.0, "r²SCAN+rVV10": 0.0, "optB88-vdW": 0.0, "RPBE": 0.0}, {"member": "Ni(iPr-dad)2", "note": "The precursor's carbon has no sink in the model's main runs, so any that stays shuts the face, and limits the growth by assumption. A lack of deposition by the precursor alone, or a window's upper end, is therefore no sign that it's stable. In the other limit, if its carbon can also become graphite with no barrier, which may be too easy, the precursor alone first goes on depositing at 500 °C in rev-vdW-DF2. Only bare C atoms and chains become graphite, so any other fragments can jam the face, and delay that by over 100 K.", "rev-vdW-DF2": 0.0, "r²SCAN+rVV10": 0.0, "optB88-vdW": 0.0, "RPBE": 0.0}, {"member": "Ni(tmeda)Cl2", "note": "The precursor's carbon has no sink in the model's main runs, so any that stays shuts the face, and limits the growth by assumption. A lack of deposition by the precursor alone, or a window's upper end, is therefore no sign that it's stable. In the other limit, if its carbon can also become graphite with no barrier, which may be too easy, the precursor alone first goes on depositing at 425 °C in rev-vdW-DF2. Only bare C atoms and chains become graphite, so any other fragments can jam the face, and delay that by over 100 K. Each functional takes free Ni(tmeda)Cl2 at its own lowest spin, with 0 unpaired electrons in rev-vdW-DF2, but 2 in r²SCAN+rVV10 and 2 in RPBE. On the face they all began from rev-vdW-DF2's spin, so one that favours another may bind it too weakly, by up to several tenths of an eV.", "rev-vdW-DF2": 0.0, "r²SCAN+rVV10": 0.0, "optB88-vdW": 0.0, "RPBE": 0.0}, {"member": "NiCl2", "note": "For this halide the functionals may err downhill. rev-vdW-DF2's enthalpy of NiCl2(g) → Ni(s) + Cl2(g) at 25 °C is 0.29 eV, 63% under CCSD(T)'s 0.78 (which uses the metal's measured sublimation), and optB88-vdW's is near it. So their growth, above all by the precursor alone, may be false or begin too cold. Any metal from the precursor by itself grows at this compound face's rates, though it would soon cover the face, so such growth may be false. In rev-vdW-DF2 NiCl2's dose is over 10,000 times its vapour pressure at 50 to 275 °C, so it would probably just condense there. The model doesn't let it, so any growth there may be false. Growth counts as self-limited at 350 to 400 °C in rev-vdW-DF2, but may not be saturated, since at up to 100 K less the deposit rises steeply with a longer dose. At 375 °C in r²SCAN+rVV10 the cycles don't settle, but swing, and their mean is given. Such swings need the model's uniform layer, and may not be real. In rev-vdW-DF2 at 275 to 400 °C a dose converts or removes nearly all of the main solid in the one layer within reach, so with a deeper reach it might go on.", "rev-vdW-DF2": 0.0, "r²SCAN+rVV10": 0.0, "optB88-vdW": 0.0, "RPBE": 0.0}, {"member": "NiCp(NO)", "note": "The precursor's carbon has no sink in the model's main runs, so any that stays shuts the face, and limits the growth by assumption. A lack of deposition by the precursor alone, or a window's upper end, is therefore no sign that it's stable. In the other limit, if its carbon can also become graphite with no barrier, which may be too easy, the precursor alone still stops up to 650 °C in rev-vdW-DF2. Other residues, or fragments that don't reach bare C, can still shut the face, so that is no sign of stability either.", "rev-vdW-DF2": 0.0, "r²SCAN+rVV10": 0.0, "optB88-vdW": 0.0, "RPBE": 0.0}], "agreement": {"margin": 25.0, "all methods but RPBE": {"on_each_member's_sign": {"agree": 0, "disagree": 0, "too_close_to_tell": 13}, "on_each_pair's_order": {"agree": 0, "disagree": 0, "too_close_to_tell": 78}}, "all methods": {"on_each_member's_sign": {"agree": 0, "disagree": 0, "too_close_to_tell": 13}, "on_each_pair's_order": {"agree": 0, "disagree": 0, "too_close_to_tell": 78}}, "r²SCAN+rVV10 against rev-vdW-DF2": {"on_each_member's_sign": {"agree": 0, "disagree": 0, "too_close_to_tell": 13}, "on_each_pair's_order": {"agree": 0, "disagree": 0, "too_close_to_tell": 78}, "mean_difference": 0.0, "mean_absolute_difference_as_percent_of_the_mean_size": null, "mean_absolute_difference_in_changes_between_members_as_percent_of_their_mean_size": null}, "optB88-vdW against rev-vdW-DF2": {"on_each_member's_sign": {"agree": 0, "disagree": 0, "too_close_to_tell": 13}, "on_each_pair's_order": {"agree": 0, "disagree": 0, "too_close_to_tell": 78}, "mean_difference": 0.0, "mean_absolute_difference_as_percent_of_the_mean_size": null, "mean_absolute_difference_in_changes_between_members_as_percent_of_their_mean_size": null}, "RPBE against rev-vdW-DF2": {"on_each_member's_sign": {"agree": 0, "disagree": 0, "too_close_to_tell": 13}, "on_each_pair's_order": {"agree": 0, "disagree": 0, "too_close_to_tell": 78}, "mean_difference": 0.0, "mean_absolute_difference_as_percent_of_the_mean_size": null, "mean_absolute_difference_in_changes_between_members_as_percent_of_their_mean_size": null}}}]}